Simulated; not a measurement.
{"title": "Electromigration barriers: the Al interstitial in Al8Mo3", "crystal": {"formula": "Al8Mo3", "structure": "space group C2/m", "space group": "C2/m (12)", "r²SCAN conventional cell's edges in Å, and its angles": [9.175, 3.632, 10.029, 90.0, 100.899, 90.0]}, "method": "Plane-wave PAW DFT in our DFT code, in a periodic cell of 99 sites, at the perfect crystal's lattice at 0 K, with no spin–orbit coupling or zero-point energy. The learned potential PET-MAD proposed the starting structures, and gives none of the values. Structures and vibrations are r²SCAN's, without spin, with 0.25 eV of Gaussian smearing and k-points about 0.25 Å⁻¹ apart. Energies are single points on an interpolated mesh that is three times as fine, extrapolated from 0.15 eV of smearing to none, each with a search for lower electronic and magnetic states at 0.38 Å⁻¹. PBEsol and RPBE take those structures, scaled to their own volumes of the crystal. The smooth cutoff's middle is 450 eV in r²SCAN and 360 eV in the others. Each energy is corrected to zero pressure, by r²SCAN's stress and bulk modulus. The vibrations of the saddle of hop 3 and the saddle of hop 5 were run separately, in 11 minutes on an H100, and aren't among its listed runs.", "lab_check": "This method missed its lab check. The main method differed from the measured values of 12 energies of vacancies' formation and migration by 12% on average; 5 elements' activation energies of self-diffusion by 3% on average; 5 elements' diffusion coefficients at high temperatures by a factor of 6.9 on average (all too low); 7 tracers' activation energies in compounds by 27% on average (5 too high); and 4 tracers' diffusion coefficients in compounds by a factor of 110 on average (all too low). Those are in Al, Co, Cu, Mo, MoSi2, Ni2Si, Ni3Al, NiAl, TiAl and W, and we found no firm value for Ru, Rh or Ir. Only the compounds' tracers were outside our limits. Compounds were taken as exactly stoichiometric, though a slight excess of one element can move their energies by more than these misses.", "our_tests": "In r²SCAN, in five or six crystals of high symmetry, cells of over twice the size moved 24 single defects' formation energies by 2% on average (0.13 eV at most), and 10 vacancies' barriers by 2% (0.08 eV). One of those cells' 9 searches for an interstitial missed its lowest form, by 0.2 eV. Denser k-points moved such energies by under 1% on average, and prefactors by up to threefold. A second search, on another potential, repeated 20 of 20 defects' barriers, and VASP's single points differed on 13 by under 1% on average (0.04 eV at most). A search can still miss a lower form or route. ", "about": "As this defect travels it carries 1 Al atom with it. A migration barrier is the highest saddle of the lowest route found on which the defect advances without end, over the lowest form that has the same atoms, which needn't lie on that route. How much it carries depends on its number too, so the activation energy adds its formation energy, with atoms taken from or given to the bulk. That is an effective energy at 300 °C, with the chemical potentials that the bulk's single defects set at the exact composition. Rates are from classical harmonic transition-state theory, with the forms in equilibrium with each other, and are poor for barriers under about 0.15 eV. All methods use r²SCAN's vibrations of all the free atoms, in which any mode under 1.0 THz counts as that, but for a saddle's unstable one. Diffusion is that of a walk on the listed hops. A hop with no prefactor of its own takes that of r²SCAN's limiting one, and a form with no vibrations of its own takes the entropy of r²SCAN's lowest. The walk's count of parallel paths can be threefold off. The temperatures stand for a working chip, an accelerated test and the hottest step in making its wiring, at zero pressure. The current's force isn't calculated here. Since a and c aren't at right angles, a route along either counts for both, by its component, and some other direction in their plane may have a higher barrier. Lengths are in Å, volumes in Å³, charges in e and moments in μB. Bader charges are rough, and are left out where the program found their basins unstable.", "search": {"about": "The potential tried the extra atom's hops, alone and in exchange with a neighbour. The defect could have at most two further misplaced atoms or empty sites, within about 5 Å. It sought no saddle over 7 eV. r²SCAN screened the likely hops by single points, and refined the lowest routes by climbing-image elastic bands.", "on the potential": {"forms": 9, "elastic bands": 56}, "in r²SCAN": {"single points": 10, "relaxations": 2, "elastic bands": 5}}, "effective formation energy of its lowest form, eV": {"r²SCAN": 4.07, "PBEsol": 3.81, "RPBE": 3.64, "spread": "0.43 eV, or 11% of their mean size"}, "supercell": [[0.0, 10.8969, 0.0], [7.2788, 0.0, 9.8477], [6.4837, -5.4485, -9.8477]], "perfect crystal, in r²SCAN": {"Al": {}, "Mo": {}}, "forms, with energies over each method's lowest": [{"form": 1, "energy, eV": {"r²SCAN": 0.0, "PBEsol": 0.0, "RPBE": 0.0}, "in r²SCAN": {"parts": [{"part": "Al interstitial", "neighbours": {"Al": "1 at 2.28, 1 at 2.30, 2 at 2.36", "Mo": "1 at 2.49, 1 at 2.59"}}], "other atoms far off any site, with that distance": [["Al", 0.61]], "structure": {"elements, in order": "Al73Mo27", "positions": [[6.4742, 7.2167, 0.9472], [3.8707, 7.2669, 1.752], [9.8844, 1.8389, -1.7557], [7.6611, 1.8226, -7.1063], [6.1098, 7.2717, 7.1246], [8.9064, 2.2873, -4.5208], [4.9548, 7.2907, 4.5162], [7.2219, -1.9625, -0.7904], [6.4744, 3.6802, 0.9467], [3.8709, 3.63, 1.7517], [9.886, -1.8392, -1.7543], [7.6612, -1.823, -7.1071], [6.11, 3.625, 7.1247], [8.9068, -2.2844, -4.5211], [4.9552, 3.6057, 4.5159], [11.8449, 0.0001, -0.8917], [11.0948, 5.4483, 0.8892], [8.4708, 5.4483, 1.7998], [7.9872, 5.4485, 8.0729], [5.7547, 5.4483, 2.7824], [3.4114, 5.4484, -2.735], [6.9359, 5.4484, 5.3546], [9.5082, 5.4484, 4.5203], [7.2316, 5.4489, -0.8376], [6.5161, -0.0002, 0.8658], [3.9083, -0.0001, 1.7221], [9.9194, 5.4487, -1.7258], [7.6769, 5.4486, -7.1748], [6.1363, 0.0001, 7.1222], [8.8455, 5.4489, -4.5227], [4.9585, 0.0003, 4.4993], [11.8704, -3.638, -0.8815], [11.0779, 1.8405, 0.8775], [8.4651, 1.8361, 1.7888], [7.9974, 1.8175, 8.0665], [5.7773, 1.805, 2.7187], [3.4117, 1.8365, -2.7167], [6.9493, 1.8079, 5.337], [9.5118, 1.8371, 4.5017], [2.6731, 3.6476, -0.8865], [1.9155, 9.0704, 0.8642], [5.7882, 3.6432, -8.099], [5.2639, 3.6252, -1.8051], [10.3385, 3.6541, 2.7271], [7.9894, 3.7063, -2.6282], [4.2338, 3.6347, -4.5215], [6.7783, 3.6939, -5.3691], [11.8702, 3.6377, -0.8815], [11.0779, -1.8407, 0.8776], [8.465, -1.8362, 1.7889], [7.9973, 9.0793, 8.0665], [5.7771, 9.0919, 2.7191], [3.4117, -1.8367, -2.7169], [6.9492, 9.089, 5.337], [9.5118, -1.8372, 4.5016], [2.6722, -0.0002, -0.8871], [1.8979, 5.4485, 0.8922], [5.6989, 0.0, -8.1651], [5.2174, -0.0002, -1.7943], [10.3202, 0.0, 2.7116], [8.3235, 0.0017, -4.3658], [4.1325, 0.0, -4.481], [6.3892, -0.0008, -5.6043], [2.673, 7.2493, -0.8866], [1.9155, 1.8262, 0.8639], [5.7881, -3.6435, -8.0991], [5.2637, 7.2718, -1.8052], [10.3385, 7.2426, 2.7271], [7.9898, -3.7056, -2.6292], [4.2337, 7.2621, -4.5217], [6.7786, -3.6935, -5.369], [7.2222, 1.9616, -0.7906], [7.8872, -0.0011, -2.1296], [0.0012, 7.272, -0.014], [6.2112, 1.772, -3.3849], [7.6447, 7.2599, 3.3792], [0.0013, 3.6247, -0.014], [6.2106, -1.7722, -3.3849], [7.6446, 3.6368, 3.3792], [4.5872, 5.4485, -0.004], [10.7057, -0.0004, -3.3559], [4.9629, 5.4483, -6.4929], [0.0093, -0.0001, -0.0194], [6.1129, 5.4486, -3.3594], [7.6622, 0.0001, 3.3545], [4.5914, 1.8311, 0.0002], [10.729, -3.6667, -3.3439], [4.9199, 1.8449, -6.5186], [9.1723, 3.6553, 0.0201], [8.8123, 3.6344, 6.4893], [3.0927, 9.1217, 3.3064], [4.5912, -1.8314, 0.0003], [10.7293, 3.6671, -3.3438], [4.9197, -1.8452, -6.5189], [9.1854, 0.0, 0.0558], [8.8312, 0.0, 6.4828], [3.0997, 5.4481, 3.3317], [9.1723, -3.6555, 0.0204], [8.8122, 7.2624, 6.4892], [3.0926, 1.7756, 3.3062]]}}}, {"form": 2, "energy, eV": {"r²SCAN": 0.56, "PBEsol": 0.65, "RPBE": 0.66}, "in r²SCAN": {"parts": [{"part": "Al interstitial", "neighbours": {"Al": "1 at 2.28, 2 at 2.36, 1 at 2.39, 1 at 2.42", "Mo": "2 at 2.66, 2 at 2.76"}}], "dumbbell": "Al and Al share Al's site, 2.28 Å apart along about ⟨201⟩.", "other atoms far off any site, with that distance": [["Al", 1.14]]}}], "hops, with energies likewise": [{"hop": 1, "from form": 1, "to form": 1, "moves": ["Al goes 1.48 Å, from off the sites to Al's site", "Al goes 1.48 Å, from Al's site to off the sites"], "saddle, eV": {"r²SCAN": 0.12, "PBEsol": 0.09, "RPBE": 0.08}, "r²SCAN Vineyard prefactor from form 1, THz": 1.3}, {"hop": 2, "from form": 2, "to form": 1, "moves": ["Al goes 1.75 Å along about ⟨20-1⟩, from off the sites to Al's site", "Al goes 1.46 Å along about ⟨001⟩, from Al's site to off the sites", "Al goes 1.06 Å along about ⟨201⟩, from off the sites to Al's site"], "saddle, eV": {"r²SCAN": 0.73, "PBEsol": 0.8, "RPBE": 0.78}}, {"hop": 3, "from form": 2, "to form": 1, "moves": ["Al goes 1.96 Å along about ⟨001⟩, from off the sites to Al's site", "Al goes 1.59 Å along about ⟨201⟩, from Al's site to off the sites", "Al goes 1.04 Å, from off the sites to Al's site"], "saddle, eV": {"r²SCAN": 1.24, "PBEsol": 1.23, "RPBE": 1.18}, "r²SCAN Vineyard prefactor from form 1, THz": 2.2}, {"hop": 4, "from form": 1, "to form": 2, "moves": ["Al goes 2.08 Å, from Al's site to off the sites", "Al goes 1.59 Å along about ⟨012⟩, from off the sites to Al's site", "Al goes 1.13 Å, from Al's site to off the sites"], "saddle, eV": {"r²SCAN": 1.25, "PBEsol": 1.26, "RPBE": 1.21}, "r²SCAN Vineyard prefactor from form 1, THz": 3.2}, {"hop": 5, "from form": 1, "to form": 1, "moves": ["Al goes 2.35 Å"], "saddle, eV": {"r²SCAN": 1.38, "PBEsol": 1.31, "RPBE": 1.27}, "r²SCAN Vineyard prefactor from form 1, THz": 14.0}], "directions": {"along a": {"the hops in one period of r²SCAN's route, each in some orientation and sense": [4, 2], "limiting hop": {"r²SCAN": 4, "PBEsol": 4, "RPBE": 4}, "migration barrier, eV": {"r²SCAN": 1.25, "PBEsol": 1.26, "RPBE": 1.21, "spread": "0.05 eV, or 4% of their mean size"}, "activation energy, with its formation, eV": {"r²SCAN": 5.32, "PBEsol": 5.07, "RPBE": 4.86, "spread": "0.46 eV, or 9% of their mean size"}, "r²SCAN migration volume": 1.2, "rates": {"r²SCAN unstable mode, i THz": 3.5, "r²SCAN Vineyard prefactor from form 1, in the fixed cell, THz": 3.2, "prefactor with thermal expansion, as used, THz": 4.6, "log10 of the passages over one such saddle each way, per second, over the number of defects in the lowest form": {"100 °C": {"r²SCAN": -4.2, "PBEsol": -4.4, "RPBE": -3.7, "spread": 0.7}, "300 °C": {"r²SCAN": 1.7, "PBEsol": 1.5, "RPBE": 2.0, "spread": 0.5}, "400 °C": {"r²SCAN": 3.3, "PBEsol": 3.2, "RPBE": 3.6, "spread": 0.4}}}, "log10 of the defect's own diffusion coefficient at 300 °C, in cm²/s": {"r²SCAN": -12.6, "PBEsol": -12.7, "RPBE": -12.2}, "limiting saddle, in r²SCAN": {"moving atoms": [{"element": "Al", "off the straight line": 0.03, "neighbours": {"Al": "1 at 2.27, 1 at 2.31, 1 at 2.36, 1 at 2.57, 1 at 2.62", "Mo": "1 at 2.62, 2 at 2.67"}}, {"element": "Al", "off the straight line": 0.27, "neighbours": {"Al": "1 at 2.27, 1 at 2.32, 1 at 2.35, 1 at 2.57", "Mo": "1 at 2.57, 1 at 2.68"}}, {"element": "Al", "off the straight line": 0.07, "neighbours": {"Al": "1 at 2.36, 1 at 2.42, 2 at 2.48, 1 at 2.50", "Mo": "1 at 2.56, 1 at 2.63, 1 at 2.66, 1 at 2.72"}}], "structure": {"elements, in order": "Al73Mo27", "positions": [[6.4446, 7.154, 1.0012], [3.8509, 7.2408, 1.7926], [9.8091, 1.7836, -1.8211], [7.6449, 1.8597, -7.1195], [6.1079, 7.2784, 7.0958], [8.9281, 2.3715, -4.6267], [4.9549, 7.2665, 4.5165], [7.0578, -1.9707, -0.6135], [6.506, 3.6087, 0.8643], [3.8747, 3.6491, 1.7817], [10.5953, -1.8927, -1.4214], [7.6497, -1.8577, -7.1837], [6.2098, 3.6147, 7.063], [8.8135, -2.0031, -4.6397], [4.9287, 3.5987, 4.5463], [11.9172, 0.1271, -0.8571], [11.0604, 5.4185, 0.9143], [8.4655, 5.4333, 1.782], [8.0139, 5.4599, 8.0849], [5.7375, 5.3976, 2.7855], [3.4057, 5.4504, -2.7261], [6.948, 5.4554, 5.3421], [9.5092, 5.4403, 4.5276], [7.2379, 5.4788, -0.8519], [6.512, 0.0433, 0.9035], [3.9132, 0.0385, 1.7262], [9.8861, 5.4634, -1.7444], [7.6703, 5.4568, -7.1622], [6.1258, 0.0022, 7.0783], [8.834, 5.4461, -4.5173], [4.9421, 0.031, 4.5032], [11.9605, -3.7994, -0.8385], [11.0643, 1.8468, 0.8963], [8.4619, 1.8192, 1.7584], [8.0432, 1.8005, 8.0794], [5.7667, 1.8328, 2.7294], [3.4224, 1.8221, -2.7159], [6.9589, 1.7944, 5.32], [9.5148, 1.8212, 4.5112], [2.6805, 3.6462, -0.8787], [1.9182, 9.0913, 0.8666], [5.7666, 3.6441, -8.0924], [5.2934, 3.6448, -1.7616], [10.3313, 3.6327, 2.7489], [7.9607, 3.6792, -2.6297], [4.2172, 3.6329, -4.5026], [6.7383, 3.7177, -5.3628], [11.8488, 3.6292, -0.8926], [11.1136, -1.8478, 0.9971], [8.4698, -1.843, 1.8199], [7.9849, 9.0821, 8.0615], [5.7709, 9.0985, 2.7202], [3.4177, -1.8131, -2.7278], [6.9471, 9.0906, 5.3286], [9.5234, -1.8231, 4.5158], [2.7023, -0.0089, -0.9038], [1.9016, 5.4574, 0.9047], [5.7202, 0.0066, -8.138], [5.359, -0.0086, -1.7789], [10.3285, 0.0091, 2.7285], [8.0942, 0.3469, -3.8729], [4.2071, 0.0167, -4.4931], [6.5751, -0.0558, -5.6186], [2.6684, 7.2628, -0.8809], [1.9309, 1.808, 0.8562], [5.7907, -3.6629, -8.077], [5.2343, 7.2741, -1.7948], [10.3278, 7.2275, 2.7539], [7.9916, -3.686, -2.6883], [4.2327, 7.2611, -4.5105], [6.7929, -3.677, -5.352], [7.2826, 1.7276, -0.9619], [8.5044, -1.1616, -2.2281], [0.0073, 7.2807, -0.0005], [6.0801, 1.8734, -3.4049], [7.6272, 7.2406, 3.3901], [0.0025, 3.6153, -0.009], [6.189, -1.7982, -3.3835], [7.6419, 3.6246, 3.37], [4.5778, 5.4446, 0.0061], [10.6836, -0.0638, -3.3085], [4.9488, 5.4454, -6.4834], [0.0201, -0.0127, -0.0079], [6.1, 5.4655, -3.3461], [7.6564, 0.0097, 3.3625], [4.5961, 1.827, -0.0203], [10.6828, -3.6064, -3.316], [4.9391, 1.8325, -6.5087], [9.1702, 3.6273, -0.0201], [8.81, 3.6351, 6.4948], [3.1065, 9.1605, 3.2827], [4.5582, -1.8318, 0.0288], [10.7256, 3.6736, -3.3486], [4.9354, -1.8431, -6.5017], [9.2141, -0.0639, 0.043], [8.822, -0.0043, 6.4791], [3.0078, 5.4617, 3.4373], [9.1734, -3.6259, 0.0157], [8.8087, 7.2671, 6.4875], [3.0685, 1.8047, 3.3367]]}}}, "along b": {"the hops in one period of r²SCAN's route, each in some orientation and sense": [1], "limiting hop": {"r²SCAN": 1, "PBEsol": 1, "RPBE": 1}, "migration barrier, eV": {"r²SCAN": 0.12, "PBEsol": 0.09, "RPBE": 0.08, "spread": "0.04 eV, or 41% of their mean size"}, "activation energy, with its formation, eV": {"r²SCAN": 4.19, "PBEsol": 3.89, "RPBE": 3.72, "spread": "0.47 eV, or 12% of their mean size"}, "r²SCAN migration volume": 0.9, "rates": {"r²SCAN unstable mode, i THz": 1.5, "r²SCAN Vineyard prefactor from form 1, in the fixed cell, THz": 1.3, "prefactor with thermal expansion, as used, THz": 1.7, "log10 of the passages over one such saddle each way, per second, over the number of defects in the lowest form": {"100 °C": {"r²SCAN": 10.6, "PBEsol": 11.0, "RPBE": 11.1, "spread": 0.5}, "300 °C": {"r²SCAN": 11.2, "PBEsol": 11.5, "RPBE": 11.5, "spread": 0.3}, "400 °C": {"r²SCAN": 11.3, "PBEsol": 11.6, "RPBE": 11.6, "spread": 0.3}}}, "log10 of the defect's own diffusion coefficient at 300 °C, in cm²/s": {"r²SCAN": -3.7, "PBEsol": -3.4, "RPBE": -3.4}, "limiting saddle, in r²SCAN": {"moving atoms": [{"element": "Al", "off the straight line": 0.03, "neighbours": {"Al": "1 at 2.32, 1 at 2.36, 1 at 2.43, 1 at 2.60", "Mo": "1 at 2.43, 1 at 2.50, 1 at 2.82"}}, {"element": "Al", "off the straight line": 0.03, "neighbours": {"Al": "1 at 2.32, 1 at 2.36, 1 at 2.43, 1 at 2.60", "Mo": "1 at 2.43, 1 at 2.50, 1 at 2.82"}}], "structure": {"elements, in order": "Al73Mo27", "positions": [[6.5042, 7.2391, 0.8938], [3.9059, 7.2939, 1.7248], [9.9347, 1.858, -1.7067], [7.6718, 1.8526, -7.1883], [6.1307, 7.2884, 7.123], [8.8383, 1.9326, -4.5103], [4.9497, 7.3129, 4.5071], [7.2435, -1.8162, -0.8188], [6.4559, 3.6323, 0.9853], [3.8532, 3.6323, 1.7503], [9.8305, -1.8162, -1.8227], [7.6697, -1.8162, -7.0487], [6.1033, 3.6323, 7.126], [8.6331, -2.9779, -4.4575], [4.8342, 3.6323, 4.543], [11.8601, -0.0011, -0.8791], [11.0854, 5.4393, 0.8902], [8.4658, 5.4431, 1.8029], [7.986, 5.4513, 8.0637], [5.7617, 5.4581, 2.7726], [3.4089, 5.4402, -2.7276], [6.9287, 5.4504, 5.3455], [9.5053, 5.4402, 4.5128], [7.2132, 5.3226, -0.7906], [6.5042, 0.0255, 0.8937], [3.9059, -0.0293, 1.7248], [9.9347, 5.4066, -1.7066], [7.6718, 5.4119, -7.1883], [6.1307, -0.0238, 7.1229], [8.8383, 5.3319, -4.5103], [4.9497, -0.0483, 4.5071], [11.8601, -3.6312, -0.8791], [11.0854, 1.8252, 0.8901], [8.4658, 1.8215, 1.8029], [7.9859, 1.8133, 8.0637], [5.7617, 1.8064, 2.7725], [3.4089, 1.8244, -2.7276], [6.9287, 1.8143, 5.3455], [9.5053, 1.8244, 4.5128], [2.6628, 3.6323, -0.8897], [1.922, 9.0808, 0.843], [5.7768, 3.6323, -8.1043], [5.2369, 3.6323, -1.7942], [10.3294, 3.6323, 2.7318], [7.9977, 3.6323, -2.686], [4.23, 3.6323, -4.5184], [6.8062, 3.6323, -5.3515], [11.8783, 3.6323, -0.8756], [11.0834, -1.8162, 0.877], [8.471, -1.8162, 1.7709], [8.0095, 9.0808, 8.0691], [5.7883, 9.0808, 2.7083], [3.4167, -1.8161, -2.7153], [6.959, 9.0808, 5.3288], [9.5194, -1.8162, 4.5001], [2.6804, 0.0124, -0.8943], [1.9046, 5.441, 0.872], [5.7569, 0.0031, -8.1201], [5.2627, -0.0115, -1.8031], [10.3381, 0.0048, 2.7219], [8.6332, -0.6545, -4.4575], [4.1876, 0.0003, -4.5036], [6.5807, 0.1383, -5.4851], [2.6804, 7.2522, -0.8943], [1.9046, 1.8236, 0.872], [5.7569, -3.6354, -8.1201], [5.2627, 7.2761, -1.8031], [10.3381, 7.2598, 2.7219], [7.9406, -3.781, -2.3502], [4.1876, 7.2643, -4.5036], [6.5806, -3.7707, -5.4851], [7.2132, 1.942, -0.7906], [7.9406, 0.1486, -2.3502], [0.0063, 7.2734, -0.0162], [6.123, 1.8203, -3.3578], [7.6589, 7.2708, 3.3641], [-0.0013, 3.6323, -0.0155], [6.2795, -1.8162, -3.4152], [7.6425, 3.6323, 3.386], [4.5868, 5.4452, -0.0008], [10.7442, 0.0635, -3.3304], [4.9369, 5.4294, -6.5068], [0.0063, -0.0088, -0.0162], [6.123, 5.4443, -3.3578], [7.6589, -0.0062, 3.3641], [4.5868, 1.8194, -0.0008], [10.7441, -3.6958, -3.3304], [4.9369, 1.8351, -6.5068], [9.1689, 3.6323, 0.0462], [8.8038, 3.6323, 6.4875], [3.0734, 9.0807, 3.3297], [4.5993, -1.8162, -0.0131], [10.7021, 3.6323, -3.3497], [4.9519, -1.8162, -6.4998], [9.1758, 0.0195, 0.0192], [8.8269, -0.0047, 6.4831], [3.106, 5.5243, 3.2784], [9.1758, -3.6518, 0.0192], [8.8269, 7.2693, 6.4831], [3.106, 1.7403, 3.2784]]}}}, "along c": {"note": "In r²SCAN the lowest routes run no nearer than 79° to this direction, and count by their component. To go straight that way takes a higher hop.", "the hops in one period of r²SCAN's route, each in some orientation and sense": [4, 2], "limiting hop": {"r²SCAN": 4, "PBEsol": 4, "RPBE": 4}, "energies and rates": "the same as along a", "log10 of the defect's own diffusion coefficient at 300 °C, in cm²/s": {"r²SCAN": -14.1, "PBEsol": -14.1, "RPBE": -13.7}}}, "for reference, copper's vacancy, calculated alike": {"migration barrier, eV": {"r²SCAN": 0.81, "PBEsol": 0.82, "RPBE": 0.69}, "activation energy, with its formation, eV": {"r²SCAN": 1.96, "PBEsol": 2.07, "RPBE": 1.68}}, "run_times": ["r²SCAN relaxation of the crystal, and its stresses in each functional, in our DFT code (11 atoms): 208 s on 16 vCPUs (AMD EPYC).", "r²SCAN relaxation in our DFT code (99 atoms): 7 s on one H200.", "r²SCAN single point, with a search for lower electronic states, in our DFT code (99 atoms): 14 s on one H200.", "PBEsol single point, with a search for lower electronic states, in our DFT code (99 atoms): 11 s on one H200.", "RPBE single point, with a search for lower electronic states, in our DFT code (99 atoms): 12 s on one H200.", "r²SCAN vibrations in our DFT code, 2 runs (99 atoms): 23 to 25 s each on one H200.", "search for forms and paths on a learned potential (100 atoms): 623 s on 16 vCPUs (Intel Xeon).", "r²SCAN single points on proposed structures in our DFT code, 2 runs (100 atoms): 76 to 108 s each on 16 vCPUs (AMD EPYC).", "r²SCAN relaxation in our DFT code, 2 runs (100 atoms): 33 to 98 s each on 16 vCPUs (AMD EPYC, Intel Xeon).", "r²SCAN climbing-image elastic band in our DFT code, 3 runs (100 atoms): 256 to 2,545 s each on 16 vCPUs (AMD EPYC, Intel Xeon).", "r²SCAN climbing-image elastic band in our DFT code, 2 runs (100 atoms): 19 to 22 s each on one H100.", "r²SCAN single point, with a search for lower electronic states, in our DFT code, 7 runs (100 atoms): 17 to 22 s each on one H100.", "PBEsol single point, with a search for lower electronic states, in our DFT code, 7 runs (100 atoms): 14 to 17 s each on one H100.", "RPBE single point, with a search for lower electronic states, in our DFT code, 7 runs (100 atoms): 13 to 23 s each on one H100.", "r²SCAN vibrations, for some of the atoms, in our DFT code, 17 runs (100 atoms): 61 to 98 s each on one H100."]}